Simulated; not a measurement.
{"subject": "Diffusion of Si along the Σ9 (221)[1-10] symmetric tilt boundary of Ir (fcc)", "series": ["Solutes and the host's own atoms diffusing along the Σ9 (221)[1-10] symmetric tilt boundary of Ir (fcc), in which the moving element changes", "Diffusion of Si along grain boundaries of Ir (fcc), in which the boundary changes", "Diffusion of Si along the Σ9 (221)[1-10] symmetric tilt boundary of metals, in which the host changes"], "method": "Plane-wave PAW r²SCAN, at a cutoff of 570 eV, with no spin–orbit coupling, zero-point energy, tunnelling or entropy. The periodic cell has 152 sites and one defect, 9.8 Å from its images. Its size is fixed, as are the atoms at its second boundary, 12.5 Å away. The perfect crystal's cell has 108 sites, and meshes that are about as dense. A learned potential proposed the defect's forms and the hops between them, some of several atoms at once, within about 4.5 Å of the boundary. An optimiser of ours then relaxed on r²SCAN's forces the forms that might be lowest, and the forms and saddles of the lowest routes, aiming at 0.03 eV/Å, on 4 k-points and with a Gaussian smearing of 0.25 eV. Those runs had no spin. It passed by those of the host's hops that the potential, corrected by the case's DFT results, put about 0.3 eV or more under their route's top. Hops in which atoms pass from site to site in a ring round the cell were left out. Each relaxed hop was traced from end to end, in steps that move no atom by more than about 1 Å, so a short one may have no points but its ends and its top. No frequencies were calculated. Each energy is a single point on 28 k-points, with a search for lower electronic states, extrapolated from a smearing of 0.15 eV. There the program solves a few k-points and interpolates to the rest, and the search's trials take a coarser mesh. The other methods are such single points on r²SCAN's deciding structures, on 28 k-points, scaled to their own volume of Ir: PBEsol (330 eV, lengths × 0.9959) and RPBE (330 eV, lengths × 1.011). Lengths, charges and moments are r²SCAN's. A route is a chain of hops that carries Si on without end, at least partly along the named direction, and its migration barrier is its highest point over that defect's lowest form. A guest and its vacancy or extra atom travel together, within about half the cell's width, so routes on which they part are left out. Each activation energy counts from the lowest state in its own cell, so where the boundary binds the mover it can have a higher one than the crystal and still carry more. An activation energy adds the cost of forming that defect from the lowest state of Si in the same cell, with the host's atoms taken from or given to the perfect crystal.", "known_errors": "In random cases without a gap, a second search, twice as hard and on another potential, changed the easiest direction's value by 0.03 eV on average (2% of the mean value), and by over 0.1 eV in 4 of 32, and the other direction's by 0.02 eV on average (1% of the mean value), and by over 0.1 eV in 3 of 32. In tests, mostly of metals' grain boundaries, a new search in a cell of about twice the area changed the easiest direction's value by 0.15 eV on average (8% of the mean value), and by over 0.1 eV in 7 of 12, and the other direction's by 0.13 eV on average (6% of the mean value), and by over 0.1 eV in 3 of 11. One ordered boundary or interface at 0 K isn't a real one, which is more disordered and has many routes.", "lab_check": "This sort missed its lab check, of activation energies in metals. Differences between guests in one metal were off by 0.41 eV, or 148% of their measured size. Differences between metals' self-diffusion were off by 0.50 eV, or 54% of their measured size. Most guests' measurements are of the triple product, which includes segregation, and were compared with the route's top over the guest in the perfect crystal. The median of three of our higher-energy boundaries stood for a polycrystal. Each was taken in its easiest direction, though a real polycrystal needs the harder ones too.", "clean_boundary": {"method": "r²SCAN", "crystal": "fcc", "sigma": 9, "disorientation_deg": 38.94, "energy_J_m2": 1.286, "excess_volume_A": 0.3, "work_of_separation_J_m2": 4.45, "roomiest_hole_radius_A": 2.12, "roomiest_hole_radius_in_the_bulk_A": 1.92, "repeat_in_coincidence_cells": 1, "found_by": "A search of 1,811 trials on interatomic potentials, ranked by the learned PET-MAD, varied the grains' slide, the boundary's number of atoms and its repeat, at the crystal's composition. r²SCAN relaxed the lowest candidates, and this is the lowest of those that ended soundly, or the simplest that ties with it."}, "in_the_perfect_crystal": [{"defect": "Si on a site", "searched": {"PET-MAD": {"starts": 5, "forms": 1}, "r²SCAN": {"forms": 1}}, "forms": [{"form": "A", "Si": {"neighbours_A": {"Ir": [2.7, 2.7, 2.7, 2.7, 2.7, 2.7, 2.7, 2.7, 2.7, 2.7, 2.7, 2.7]}, "next_atom_beyond_those_A": 3.84, "Voronoi_volume_A3": 13.9, "from_the_nearest_Ir_site_A": 0.0, "Bader_charge_e": 1.0}, "over_the_lowest_form_eV": {"r²SCAN": 0.0}}], "lowest_form_over_the_lowest_state_of_Si_here_eV": {"r²SCAN": 0.0, "PBEsol": 0.0, "RPBE": 0.0}}, {"defect": "Si in place of Ir, with one Ir vacancy", "searched": {"PET-MAD": {"starts": 20, "forms": 4, "paths": 8}, "r²SCAN": {"forms": 3, "paths": 2}}, "forms": [{"form": "A", "Si": {"neighbours_A": {"Ir": [2.57, 2.57, 2.57, 2.58, 2.7, 2.7, 2.81, 2.81, 2.81, 2.81, 2.9]}, "next_atom_beyond_those_A": 3.66, "Voronoi_volume_A3": 15.2, "from_the_nearest_Ir_site_A": 0.22, "Bader_charge_e": 1.0}, "emptiest_Ir_site_before_it_was_emptied": {"neighbours_A": {"Ir": [2.72, 2.72, 2.72, 2.72, 2.72, 2.72, 2.72, 2.72, 2.72, 2.72, 2.72, 2.72]}, "next_atom_beyond_those_A": 3.84, "Voronoi_volume_A3": 14.2}, "nearest_atom_to_that_site_now_A": 2.5, "Si_to_that_A": 2.5, "over_the_lowest_form_eV": {"r²SCAN": 0.0}}, {"form": "B", "Si": {"neighbours_A": {"Ir": [2.63, 2.63, 2.64, 2.64, 2.64, 2.7, 2.7, 2.76, 2.76, 2.76, 2.76, 2.85]}, "next_atom_beyond_those_A": 3.75, "Voronoi_volume_A3": 14.0, "from_the_nearest_Ir_site_A": 0.13, "Bader_charge_e": 1.02}, "emptiest_Ir_site_before_it_was_emptied": {"neighbours_A": {"Ir": [2.72, 2.72, 2.72, 2.72, 2.72, 2.72, 2.72, 2.72, 2.72, 2.72, 2.72, 2.72]}, "next_atom_beyond_those_A": 3.84, "Voronoi_volume_A3": 14.2}, "nearest_atom_to_that_site_now_A": 2.67, "Si_to_that_A": 5.31, "over_the_lowest_form_eV": {"r²SCAN": 0.09}}], "lowest_form_over_the_lowest_state_of_Si_here_eV": {"r²SCAN": 1.51, "PBEsol": 1.73, "RPBE": 1.41}, "main_hops": [{"hop": 1, "between_forms": ["A", "A"], "atoms_that_move_A": [["Si", 2.29]], "Si_at_the_top": {"neighbours_A": {"Ir": [2.34, 2.35, 2.35, 2.35]}, "next_atom_beyond_those_A": 3.0, "Voronoi_volume_A3": 17.0, "Bader_charge_e": 1.72}, "top_over_its_two_ends_eV": {"r²SCAN": [0.1, 0.1]}, "top_over_the_lowest_form_eV": {"r²SCAN": 0.1}}, {"hop": 2, "between_forms": ["A", "A"], "atoms_that_move_A": [["Ir", 2.63]], "Ir_at_the_top": {"neighbours_A": {"Si": [2.27], "Ir": [2.48, 2.53, 2.69, 2.69, 2.79]}, "next_atom_beyond_those_A": 3.23, "Voronoi_volume_A3": 17.8, "Bader_charge_e": -0.45}, "top_over_its_two_ends_eV": {"r²SCAN": [1.7, 1.7]}, "top_over_the_lowest_form_eV": {"r²SCAN": 1.7}}], "lowest_route_in_any_direction": {"hops_in_a_repeat": 4, "repeat_A": 2.72, "highest_hop": 2, "migration_barrier_eV": {"r²SCAN": 1.7, "PBEsol": 1.87, "RPBE": 1.57}}}, {"defect": "Si as an interstitial, or on a site beside an interstitial Ir atom", "not_calculated": "The learned potential put this defect's forms, and any routes that it found, over 1 eV above another's."}], "at_the_boundary": [{"defect": "Si on a site", "searched": {"PET-MAD": {"starts": 23, "forms": 7}, "r²SCAN": {"forms": 1}}, "forms": [{"form": "A", "Si": {"height_A": 1.15, "neighbours_A": {"Ir": [2.46, 2.51, 2.51, 2.63, 2.63, 2.66, 2.75, 2.76, 2.88, 2.88]}, "next_atom_beyond_those_A": 3.37, "Voronoi_volume_A3": 14.9, "from_the_nearest_Ir_site_A": 0.09, "Bader_charge_e": 1.12}, "over_the_lowest_form_eV": {"r²SCAN": 0.0}}], "lowest_form_over_the_lowest_state_of_Si_here_eV": {"r²SCAN": 0.17, "PBEsol": 0.01, "RPBE": 0.13}}, {"defect": "Si in place of Ir, with one Ir vacancy", "searched": {"PET-MAD": {"starts": 176, "forms": 208, "paths": 1302}, "r²SCAN": {"forms": 17, "paths": 12, "further_tops_looked_at": 14}}, "forms": [{"form": "A", "Si": {"height_A": 1.16, "neighbours_A": {"Ir": [2.45, 2.47, 2.49, 2.57, 2.61, 2.65, 2.77, 2.94, 2.96]}, "next_atom_beyond_those_A": 3.36, "Voronoi_volume_A3": 15.9, "from_the_nearest_Ir_site_A": 0.14, "Bader_charge_e": 1.18}, "emptiest_Ir_site_before_it_was_emptied": {"height_A": 1.17, "neighbours_A": {"Ir": [2.56, 2.64, 2.64, 2.68, 2.68, 2.68, 2.72, 2.72, 2.76, 2.76]}, "next_atom_beyond_those_A": 3.37, "Voronoi_volume_A3": 15.4}, "nearest_atom_to_that_site_now_A": 2.46, "Si_to_that_A": 2.7, "over_the_lowest_form_eV": {"r²SCAN": 0.0}}, {"form": "B", "Si": {"height_A": 0.51, "neighbours_A": {"Ir": [2.52, 2.52, 2.53, 2.54, 2.62, 2.7, 2.71, 2.75, 2.79]}, "next_atom_beyond_those_A": 3.76, "Voronoi_volume_A3": 16.7, "from_the_nearest_Ir_site_A": 0.09, "Bader_charge_e": 1.04}, "emptiest_Ir_site_before_it_was_emptied": {"height_A": 1.17, "neighbours_A": {"Ir": [2.56, 2.64, 2.64, 2.68, 2.68, 2.68, 2.72, 2.72, 2.76, 2.76]}, "next_atom_beyond_those_A": 3.37, "Voronoi_volume_A3": 15.4}, "nearest_atom_to_that_site_now_A": 2.55, "Si_to_that_A": 2.6, "over_the_lowest_form_eV": {"r²SCAN": 0.04}}, {"form": "C", "Si": {"height_A": 0.54, "neighbours_A": {"Ir": [2.44, 2.5, 2.56, 2.59, 2.6, 2.6, 2.62, 2.71, 2.74, 2.83]}, "next_atom_beyond_those_A": 3.73, "Voronoi_volume_A3": 13.7, "from_the_nearest_Ir_site_A": 0.05, "Bader_charge_e": 1.16}, "emptiest_Ir_site_before_it_was_emptied": {"height_A": 1.17, "neighbours_A": {"Ir": [2.56, 2.64, 2.64, 2.68, 2.68, 2.68, 2.72, 2.72, 2.76, 2.76]}, "next_atom_beyond_those_A": 3.37, "Voronoi_volume_A3": 15.4}, "nearest_atom_to_that_site_now_A": 2.47, "Si_to_that_A": 3.7, "over_the_lowest_form_eV": {"r²SCAN": 0.36}}, {"form": "D", "Si": {"height_A": 0.55, "neighbours_A": {"Ir": [2.4, 2.43, 2.54, 2.55, 2.57, 2.59, 2.67, 2.71, 2.78]}, "next_atom_beyond_those_A": 3.67, "Voronoi_volume_A3": 14.2, "from_the_nearest_Ir_site_A": 0.03, "Bader_charge_e": 1.26}, "emptiest_Ir_site_before_it_was_emptied": {"height_A": 0.55, "neighbours_A": {"Ir": [2.56, 2.64, 2.64, 2.65, 2.68, 2.68, 2.7, 2.7, 2.72, 2.72]}, "next_atom_beyond_those_A": 3.73, "Voronoi_volume_A3": 14.9}, "nearest_atom_to_that_site_now_A": 2.43, "Si_to_that_A": 2.71, "over_the_lowest_form_eV": {"r²SCAN": 0.59}}, {"form": "E", "Si": {"height_A": 0.58, "neighbours_A": {"Ir": [2.4, 2.49, 2.5, 2.55, 2.58, 2.6, 2.62, 2.66, 2.99]}, "next_atom_beyond_those_A": 3.64, "Voronoi_volume_A3": 14.9, "from_the_nearest_Ir_site_A": 0.17, "Bader_charge_e": 1.24}, "emptiest_Ir_site_before_it_was_emptied": {"height_A": 2.4, "neighbours_A": {"Ir": [2.69, 2.69, 2.7, 2.7, 2.7, 2.7, 2.72, 2.72, 2.72, 2.72, 2.73]}, "next_atom_beyond_those_A": 3.81, "Voronoi_volume_A3": 15.1}, "nearest_atom_to_that_site_now_A": 2.65, "Si_to_that_A": 2.79, "over_the_lowest_form_eV": {"r²SCAN": 0.61}}, {"form": "F", "Si": {"height_A": 1.0, "neighbours_A": {"Ir": [2.38, 2.4, 2.4, 2.49, 2.65, 2.66]}, "next_atom_beyond_those_A": 3.08, "Voronoi_volume_A3": 15.6, "from_the_nearest_Ir_site_A": 1.02, "Bader_charge_e": 1.53}, "emptiest_Ir_site_before_it_was_emptied": {"height_A": 0.55, "neighbours_A": {"Ir": [2.56, 2.64, 2.64, 2.65, 2.68, 2.68, 2.7, 2.7, 2.72, 2.72]}, "next_atom_beyond_those_A": 3.73, "Voronoi_volume_A3": 14.9}, "nearest_atom_to_that_site_now_A": 1.76, "Si_to_that_A": 2.14, "host_atoms_well_off_their_sites": 2, "over_the_lowest_form_eV": {"r²SCAN": 1.31}}], "lowest_form_over_the_lowest_state_of_Si_here_eV": {"r²SCAN": 1.28, "PBEsol": 1.32, "RPBE": 1.15}, "main_hops": [{"hop": 1, "between_forms": ["D", "D"], "atoms_that_move_A": [["Si", 2.69]], "Si_at_the_top": {"height_A": 0.52, "neighbours_A": {"Ir": [2.29, 2.34, 2.37, 2.4]}, "next_atom_beyond_those_A": 2.76, "Voronoi_volume_A3": 16.1, "Bader_charge_e": 1.69}, "top_over_its_two_ends_eV": {"r²SCAN": [0.27, 0.27]}, "top_over_the_lowest_form_eV": {"r²SCAN": 0.87}}, {"hop": 2, "between_forms": ["one that isn't listed", "E"], "atoms_that_move_A": [["Ir", 1.65]], "Ir_at_the_top": {"height_A": 0.13, "neighbours_A": {"Si": [2.26], "Ir": [2.58, 2.66, 2.68, 2.85, 2.87, 2.91, 2.94]}, "next_atom_beyond_those_A": 3.33, "Voronoi_volume_A3": 18.1, "Bader_charge_e": -0.49}, "top_over_the_lowest_form_eV": {"r²SCAN": 1.23}}, {"hop": 3, "between_forms": ["B", "one that isn't listed"], "atoms_that_move_A": [["Ir", 1.89]], "Ir_at_the_top": {"height_A": 1.06, "neighbours_A": {"Si": [2.29], "Ir": [2.52, 2.53, 2.68, 2.82, 2.84, 2.88, 3.01]}, "next_atom_beyond_those_A": 3.43, "Voronoi_volume_A3": 17.8, "Bader_charge_e": -0.47}, "top_over_the_lowest_form_eV": {"r²SCAN": 1.27}}, {"hop": 4, "between_forms": ["D", "E"], "atoms_that_move_A": [["Ir", 2.67]], "Ir_at_the_top": {"height_A": 0.8, "neighbours_A": {"Si": [2.42], "Ir": [2.5, 2.61, 2.64, 2.71, 2.72]}, "next_atom_beyond_those_A": 3.09, "Voronoi_volume_A3": 17.7, "Bader_charge_e": -0.25}, "top_over_its_two_ends_eV": {"r²SCAN": [0.73, 0.71]}, "top_over_the_lowest_form_eV": {"r²SCAN": 1.32}}, {"hop": 5, "between_forms": ["F", "one that isn't listed"], "atoms_that_move_A": [["Ir", 1.18], ["Si", 0.86]], "Si_at_the_top": {"height_A": 0.75, "neighbours_A": {"Ir": [2.39, 2.44, 2.49, 2.5, 2.58, 2.66]}, "next_atom_beyond_those_A": 3.23, "Voronoi_volume_A3": 16.4, "Bader_charge_e": 1.24}, "top_over_the_lowest_form_eV": {"r²SCAN": 1.54}}, {"hop": 6, "between_forms": ["one that isn't listed", "one that isn't listed"], "atoms_that_move_A": [["Ir", 2.41], ["Ir", 0.96]], "Ir_at_the_top": {"height_A": 0.65, "neighbours_A": {"Si": [2.36], "Ir": [2.54, 2.61, 2.66, 2.68, 2.79, 2.9]}, "next_atom_beyond_those_A": 3.18, "Voronoi_volume_A3": 17.6, "Bader_charge_e": -0.38}, "top_over_the_lowest_form_eV": {"r²SCAN": 1.61}}, {"hop": 7, "between_forms": ["F", "C"], "atoms_that_move_A": [["Si", 2.11], ["Ir", 1.72], ["Ir", 1.13]], "Si_at_the_top": {"height_A": 0.58, "neighbours_A": {"Ir": [2.26, 2.33, 2.33, 2.35, 2.58]}, "next_atom_beyond_those_A": 2.87, "Voronoi_volume_A3": 14.8, "Bader_charge_e": 1.91}, "top_over_its_two_ends_eV": {"r²SCAN": [0.31, 1.27]}, "top_over_the_lowest_form_eV": {"r²SCAN": 1.62}}], "lowest_route_along_[1-10]": {"hops_in_a_repeat": 7, "repeat_A": {"[1-10]": 2.72, "[11-4]": 0.0}, "highest_hop": 4, "migration_barrier_eV": {"r²SCAN": 1.32, "PBEsol": 1.49, "RPBE": 1.24}}, "lowest_route_along_[11-4]": {"hops_in_a_repeat": 26, "repeat_A": {"[1-10]": 2.72, "[11-4]": 8.16}, "highest_hop": 7, "migration_barrier_eV": {"r²SCAN": 1.62, "PBEsol": 1.85, "RPBE": 1.54}}}, {"defect": "Si as an interstitial, or on a site beside an interstitial Ir atom", "searched": {"PET-MAD": {"starts": 140, "forms": 26, "paths": 442}, "r²SCAN": {"forms": 7, "paths": 6, "further_tops_looked_at": 9}}, "forms": [{"form": "A", "Si": {"height_A": 0.47, "neighbours_A": {"Ir": [2.24, 2.3, 2.3, 2.37, 2.47, 2.48, 2.56, 2.56]}, "next_atom_beyond_those_A": 3.39, "Voronoi_volume_A3": 12.0, "from_the_nearest_Ir_site_A": 2.06, "Bader_charge_e": 1.95}, "over_the_lowest_form_eV": {"r²SCAN": 0.0}}, {"form": "B", "Si": {"height_A": 2.03, "neighbours_A": {"Ir": [2.22, 2.31, 2.41, 2.46, 2.62, 2.62, 2.7, 2.83]}, "next_atom_beyond_those_A": 2.91, "Voronoi_volume_A3": 12.9, "from_the_nearest_Ir_site_A": 0.58, "Bader_charge_e": 1.78}, "Ir_atom_farthest_off_a_site": {"height_A": 0.75, "neighbours_A": {"Si": [2.22], "Ir": [2.39, 2.41, 2.49, 2.64, 2.65, 2.74, 2.83, 2.85]}, "next_atom_beyond_those_A": 3.21, "Voronoi_volume_A3": 13.4, "from_the_nearest_Ir_site_A": 1.65}, "Si_to_that_A": 2.22, "host_atoms_well_off_their_sites": 1, "over_the_lowest_form_eV": {"r²SCAN": 2.53}}], "lowest_form_over_the_lowest_state_of_Si_here_eV": {"r²SCAN": 0.0, "PBEsol": 0.0, "RPBE": 0.0}, "main_hops": [{"hop": 1, "between_forms": ["A", "A"], "atoms_that_move_A": [["Si", 2.72]], "Si_at_the_top": {"height_A": 0.79, "neighbours_A": {"Ir": [2.19, 2.19, 2.28, 2.32, 2.33]}, "next_atom_beyond_those_A": 2.81, "Voronoi_volume_A3": 12.9, "Bader_charge_e": 2.23}, "top_over_its_two_ends_eV": {"r²SCAN": [0.98, 0.98]}, "top_over_the_lowest_form_eV": {"r²SCAN": 0.98}}, {"hop": 2, "between_forms": ["A", "B"], "atoms_that_move_A": [["Si", 2.79], ["Ir", 1.71]], "Si_at_the_top": {"height_A": 1.13, "neighbours_A": {"Ir": [2.27, 2.28, 2.29, 2.4]}, "next_atom_beyond_those_A": 2.74, "Voronoi_volume_A3": 15.3, "Bader_charge_e": 1.89}, "top_over_its_two_ends_eV": {"r²SCAN": [3.99, 1.47]}, "top_over_the_lowest_form_eV": {"r²SCAN": 3.99}}], "lowest_route_along_[1-10]": {"hops_in_a_repeat": 1, "repeat_A": {"[1-10]": 2.72, "[11-4]": 0.0}, "highest_hop": 1, "migration_barrier_eV": {"r²SCAN": 0.98, "PBEsol": 1.01, "RPBE": 0.88}}, "lowest_route_along_[11-4]": {"hops_in_a_repeat": 10, "repeat_A": {"[1-10]": 2.72, "[11-4]": 8.16}, "highest_hop": 2, "migration_barrier_eV": {"r²SCAN": 3.99, "PBEsol": 4.11, "RPBE": 3.64}}}], "result": {"in the perfect crystal": {"carried_in_r²SCAN_by": "Si in place of Ir, with one Ir vacancy", "activation_energy_eV": {"r²SCAN": 3.21, "PBEsol": 3.6, "RPBE": 2.99}}, "along [1-10]": {"carried_in_r²SCAN_by": "Si as an interstitial, or on a site beside an interstitial Ir atom", "activation_energy_eV": {"r²SCAN": 0.98, "PBEsol": 1.01, "RPBE": 0.88}}, "along [11-4]": {"carried_in_r²SCAN_by": "Si in place of Ir, with one Ir vacancy", "activation_energy_eV": {"r²SCAN": 2.9, "PBEsol": 3.17, "RPBE": 2.68}}, "segregation_energy_eV_negative_if_bound": {"r²SCAN": -0.7, "PBEsol": -0.59, "RPBE": -0.67}, "easiest_top_over_the_lowest_state_in_the_perfect_crystal_eV": {"r²SCAN": 0.27, "PBEsol": 0.42, "RPBE": 0.21}, "easiest_direction_less_the_perfect_crystal_eV": {"r²SCAN": -2.24, "PBEsol": -2.59, "RPBE": -2.1}, "agreement": "The methods agree on the sign. In r²SCAN, PBEsol and RPBE the activation energy is lower along the boundary. They span 0.49 eV, or 19% of the largest.", "with_the_segregation_energy_counted": {"about": "That difference plus the segregation energy is the change in the activation energy of the flux of Si, while it's dilute and in equilibrium with the perfect crystal. A strongly bound one soon fills its sites, and then gains less.", "easiest_direction_less_the_perfect_crystal_eV": {"r²SCAN": -2.94, "PBEsol": -3.18, "RPBE": -2.77}, "agreement": "The methods agree on the sign. In r²SCAN, PBEsol and RPBE that flux has a lower activation energy along the boundary. They span 0.41 eV, or 13% of the largest."}, "log10_rates": {"about": "The common logarithm of (kT/h) exp(−E/kT), per second, with that activation energy as E. The prefactor is assumed, and entropies and correlation are left out, so it may be off by a few powers of ten.", "at_100_C": {"easiest direction": {"r²SCAN": -0.3, "PBEsol": -0.8, "RPBE": 1.0, "spread": 1.8}, "perfect crystal": {"r²SCAN": -30.5, "PBEsol": -35.7, "RPBE": -27.5, "spread": 8.2}}, "at_400_C": {"easiest direction": {"r²SCAN": 5.8, "PBEsol": 5.6, "RPBE": 6.6, "spread": 1.0}, "perfect crystal": {"r²SCAN": -10.9, "PBEsol": -13.8, "RPBE": -9.2, "spread": 4.6}}}}, "structures": {"of": "Si as an interstitial, or on a site beside an interstitial Ir atom, at the boundary, relaxed in r²SCAN", "cell_A": [[5.4376, 8.1564, 0.0], [-5.4376, 8.1564, 0.0], [0.0, 0.0, 24.9579]], "boundary_at_z_A": 12.48, "symbols": "Ir Ir Ir Ir Ir Ir Ir Ir Ir Ir Ir Ir Ir Ir Ir Ir Ir Ir Ir Ir Ir Ir Ir Ir Ir Ir Ir Ir Ir Ir Ir Ir Ir Ir Ir Ir Ir Ir Ir Ir Ir Ir Ir Ir Ir Ir Ir Ir Ir Ir Ir Ir Ir Ir Ir Ir Ir Ir Ir Ir Ir Ir Ir Ir Ir Ir Ir Ir Ir Ir Ir Ir Ir Ir Ir Ir Ir Ir Ir Ir Ir Ir Ir Ir Ir Ir Ir Ir Ir Ir Ir Ir Ir Ir Ir Ir Ir Ir Ir Ir Ir Ir Ir Ir Ir Ir Ir Ir Ir Ir Ir Ir Ir Ir Ir Ir Ir Ir Ir Ir Ir Ir Ir Ir Ir Ir Ir Ir Ir Ir Ir Ir Ir Ir Ir Ir Ir Ir Ir Ir Ir Ir Ir Ir Ir Ir Ir Ir Ir Ir Ir Ir Si", "lowest_form_A": [[-0.68, 14.33, 0.55], [-2.04, 8.36, 1.16], [-0.68, 10.69, 1.72], [-2.04, 14.77, 23.24], [-0.68, 12.43, 23.79], [-2.04, 10.25, 24.41], [2.04, 6.18, 0.55], [0.68, 0.2, 1.16], [2.04, 2.53, 1.72], [0.68, 6.61, 23.24], [2.04, 4.28, 23.79], [0.68, 2.1, 24.41], [2.04, 14.33, 0.55], [0.68, 8.36, 1.16], [2.04, 10.69, 1.72], [0.68, 14.77, 23.24], [2.04, 12.43, 23.79], [0.68, 10.25, 24.41], [4.76, 14.33, 0.55], [3.4, 8.36, 1.16], [4.76, 10.69, 1.72], [3.4, 14.77, 23.24], [4.76, 12.43, 23.79], [3.4, 10.25, 24.41], [-2.04, 12.91, 2.39], [-0.68, 15.18, 3.04], [-2.04, 9.29, 3.66], [-0.68, 11.55, 4.28], [-2.04, 13.82, 4.95], [-0.68, 16.1, 5.58], [-2.04, 10.19, 6.22], [-0.68, 12.43, 6.84], [-2.04, 14.72, 7.48], [-0.68, 8.83, 8.16], [-2.03, 11.09, 8.75], [-0.68, 13.35, 9.38], [-0.68, 9.69, 10.76], [-2.04, 12.0, 11.27], [-0.7, 14.17, 11.94], [-2.03, 10.15, 13.05], [-0.77, 16.07, 13.78], [-2.04, 13.78, 14.23], [-0.68, 11.56, 14.9], [-2.03, 9.31, 15.58], [-0.68, 15.16, 16.23], [-2.04, 12.92, 16.81], [-0.67, 10.66, 17.49], [-2.04, 8.36, 18.11], [-0.68, 14.27, 18.76], [-2.04, 12.03, 19.38], [-0.68, 9.74, 20.0], [-2.04, 15.63, 20.67], [-0.68, 13.38, 21.3], [-2.04, 11.1, 21.91], [-0.68, 8.84, 22.57], [0.68, 4.76, 2.4], [2.04, 7.02, 3.05], [0.68, 1.14, 3.66], [2.04, 3.39, 4.29], [0.68, 5.66, 4.96], [2.04, 7.94, 5.59], [0.68, 2.04, 6.22], [2.04, 4.28, 6.86], [0.68, 6.56, 7.49], [2.05, 0.67, 8.12], [0.68, 2.94, 8.77], [2.04, 5.21, 9.4], [0.68, 7.47, 10.07], [2.06, 1.59, 10.7], [0.68, 3.91, 11.28], [2.05, 6.06, 11.93], [0.68, 2.13, 13.06], [2.03, 7.97, 13.66], [0.68, 5.63, 14.22], [2.05, 3.4, 14.92], [0.68, 1.14, 15.6], [2.04, 7.02, 16.18], [0.68, 4.77, 16.81], [2.04, 2.5, 17.48], [0.68, 0.2, 18.12], [2.04, 6.12, 18.74], [0.68, 3.87, 19.37], [2.04, 1.59, 20.0], [0.68, 7.48, 20.67], [2.04, 5.22, 21.29], [0.68, 2.94, 21.91], [2.04, 0.68, 22.57], [0.68, 12.91, 2.38], [2.04, 15.18, 3.04], [0.68, 9.29, 3.67], [2.04, 11.55, 4.28], [0.68, 13.8, 4.92], [2.04, 16.1, 5.58], [0.68, 10.19, 6.22], [2.04, 12.43, 6.84], [0.68, 14.69, 7.4], [2.04, 8.83, 8.16], [0.68, 11.08, 8.78], [2.04, 13.35, 9.38], [0.68, 15.57, 9.91], [2.04, 9.69, 10.76], [0.68, 12.01, 11.29], [2.06, 14.17, 11.94], [0.68, 10.14, 13.03], [2.13, 16.07, 13.78], [0.68, 13.78, 14.24], [2.04, 11.56, 14.9], [0.68, 9.3, 15.56], [2.03, 15.16, 16.23], [0.68, 12.91, 16.81], [2.03, 10.66, 17.49], [0.68, 8.37, 18.1], [2.04, 14.27, 18.76], [0.68, 12.03, 19.38], [2.04, 9.74, 20.0], [0.68, 15.63, 20.67], [2.04, 13.38, 21.3], [0.68, 11.1, 21.91], [2.04, 8.84, 22.56], [3.4, 12.91, 2.39], [4.76, 15.18, 3.05], [3.4, 9.29, 3.66], [4.76, 11.55, 4.29], [3.4, 13.82, 4.95], [4.76, 16.1, 5.59], [3.4, 10.19, 6.22], [4.76, 12.44, 6.86], [3.4, 14.72, 7.48], [4.75, 8.82, 8.12], [3.39, 11.09, 8.75], [4.76, 13.36, 9.4], [3.42, 15.62, 10.04], [4.74, 9.75, 10.7], [3.4, 12.0, 11.27], [4.75, 14.21, 11.93], [3.39, 10.15, 13.05], [4.76, 16.12, 13.66], [3.4, 13.78, 14.23], [4.75, 11.56, 14.92], [3.39, 9.31, 15.58], [4.76, 15.18, 16.18], [3.4, 12.92, 16.81], [4.75, 10.65, 17.48], [3.39, 8.36, 18.11], [4.76, 14.28, 18.74], [3.4, 12.03, 19.38], [4.76, 9.74, 20.0], [3.4, 15.63, 20.67], [4.76, 13.38, 21.29], [3.4, 11.1, 21.91], [4.76, 8.84, 22.57], [-2.06, 15.62, 10.05], [0.68, 16.33, 12.01]], "top_of_the_easiest_route_A": [[-0.68, 14.33, 0.55], [-2.04, 8.36, 1.16], [-0.68, 10.69, 1.72], [-2.04, 14.77, 23.24], [-0.68, 12.43, 23.79], [-2.04, 10.25, 24.41], [2.04, 6.18, 0.55], [0.68, 0.2, 1.16], [2.04, 2.53, 1.72], [0.68, 6.61, 23.24], [2.04, 4.28, 23.79], [0.68, 2.1, 24.41], [2.04, 14.33, 0.55], [0.68, 8.36, 1.16], [2.04, 10.69, 1.72], [0.68, 14.77, 23.24], [2.04, 12.43, 23.79], [0.68, 10.25, 24.41], [4.76, 14.33, 0.55], [3.4, 8.36, 1.16], [4.76, 10.69, 1.72], [3.4, 14.77, 23.24], [4.76, 12.43, 23.79], [3.4, 10.25, 24.41], [-2.04, 12.92, 2.39], [-0.68, 15.18, 3.04], [-2.04, 9.3, 3.66], [-0.68, 11.55, 4.29], [-2.04, 13.83, 4.96], [-0.68, 16.11, 5.58], [-2.04, 10.2, 6.21], [-0.67, 12.46, 6.83], [-2.04, 14.73, 7.48], [-0.68, 8.84, 8.14], [-2.01, 11.13, 8.73], [-0.67, 13.38, 9.4], [-0.66, 9.71, 10.73], [-2.02, 12.07, 11.31], [-0.66, 14.21, 11.94], [-2.03, 10.14, 13.03], [-0.69, 16.09, 13.7], [-2.04, 13.77, 14.22], [-0.68, 11.53, 14.9], [-2.03, 9.29, 15.59], [-0.68, 15.16, 16.2], [-2.04, 12.9, 16.8], [-0.68, 10.64, 17.49], [-2.04, 8.35, 18.12], [-0.68, 14.26, 18.74], [-2.04, 12.02, 19.37], [-0.68, 9.74, 20.0], [-2.04, 15.63, 20.67], [-0.68, 13.37, 21.3], [-2.04, 11.1, 21.91], [-0.68, 8.83, 22.57], [0.68, 4.76, 2.39], [2.04, 7.02, 3.05], [0.68, 1.14, 3.66], [2.04, 3.4, 4.29], [0.68, 5.67, 4.96], [2.04, 7.95, 5.59], [0.67, 2.05, 6.21], [2.04, 4.3, 6.85], [0.68, 6.57, 7.48], [2.04, 0.69, 8.11], [0.65, 2.97, 8.73], [2.04, 5.22, 9.41], [0.68, 7.48, 10.07], [2.04, 1.82, 10.61], [0.66, 3.91, 11.31], [2.04, 6.08, 11.93], [0.68, 1.99, 13.03], [2.04, 7.95, 13.66], [0.68, 5.62, 14.22], [2.04, 3.38, 14.9], [0.67, 1.14, 15.59], [2.04, 7.0, 16.18], [0.68, 4.75, 16.8], [2.04, 2.48, 17.48], [0.68, 0.19, 18.12], [2.04, 6.11, 18.73], [0.68, 3.86, 19.37], [2.04, 1.58, 20.0], [0.68, 7.47, 20.67], [2.04, 5.21, 21.29], [0.68, 2.94, 21.91], [2.04, 0.68, 22.57], [0.68, 12.92, 2.38], [2.04, 15.18, 3.04], [0.68, 9.3, 3.66], [2.04, 11.56, 4.28], [0.68, 13.82, 4.93], [2.04, 16.11, 5.58], [0.68, 10.19, 6.22], [2.04, 12.44, 6.85], [0.69, 14.72, 7.44], [2.04, 8.84, 8.16], [0.68, 11.09, 8.76], [2.04, 13.35, 9.4], [0.59, 15.61, 9.97], [2.04, 9.69, 10.75], [0.65, 11.99, 11.26], [2.04, 13.98, 12.1], [0.68, 10.12, 13.03], [2.04, 16.06, 13.87], [0.65, 13.76, 14.29], [2.04, 11.53, 14.9], [0.68, 9.28, 15.56], [2.04, 15.12, 16.28], [0.67, 12.89, 16.82], [2.04, 10.64, 17.48], [0.68, 8.36, 18.11], [2.04, 14.25, 18.78], [0.68, 12.02, 19.39], [2.04, 9.74, 20.0], [0.68, 15.62, 20.67], [2.04, 13.37, 21.3], [0.68, 11.1, 21.92], [2.04, 8.83, 22.57], [3.4, 12.92, 2.38], [4.76, 15.18, 3.04], [3.4, 9.3, 3.66], [4.76, 11.56, 4.29], [3.4, 13.82, 4.93], [4.76, 16.11, 5.58], [3.4, 10.19, 6.22], [4.74, 12.46, 6.83], [3.39, 14.72, 7.45], [4.75, 8.85, 8.14], [3.4, 11.09, 8.76], [4.75, 13.38, 9.4], [3.48, 15.61, 9.98], [4.74, 9.71, 10.73], [3.42, 11.98, 11.26], [4.73, 14.21, 11.95], [3.4, 10.12, 13.03], [4.77, 16.1, 13.69], [3.42, 13.76, 14.29], [4.76, 11.53, 14.9], [3.4, 9.28, 15.56], [4.76, 15.16, 16.2], [3.41, 12.89, 16.82], [4.76, 10.64, 17.49], [3.4, 8.36, 18.11], [4.76, 14.26, 18.74], [3.4, 12.02, 19.39], [4.76, 9.74, 20.0], [3.4, 15.62, 20.67], [4.76, 13.37, 21.3], [3.4, 11.1, 21.92], [4.76, 8.83, 22.57], [-2.05, 15.64, 10.07], [2.01, 16.23, 11.69]]}, "run_times": ["search for forms and paths on the learned potential PET-MAD, 22 runs (107 to 153 atoms): 2 to 2,110 s each on 8 vCPUs (AMD EPYC, Intel Xeon).", "search for forms and paths on the learned potential PET-MAD, 2 runs (151 to 153 atoms): 4,232 to 6,362 s each on 16 vCPUs (AMD EPYC, Intel Xeon).", "force constants on the learned potential PET-MAD, from which DFT's optimiser starts, 17 runs (151 to 153 atoms): 43 to 221 s each on 8 vCPUs (AMD EPYC, Intel Xeon).", "r²SCAN relaxations of forms, paths and saddles in the DFT code, 23 runs (151 to 153 atoms): 14 to 225 s each on one H100.", "r²SCAN single point, with a search for lower electronic states, in the DFT code, 19 runs (108 to 153 atoms): 43 to 71 s each on one H100.", "PBEsol stresses of the perfect crystal, for its lattice, in the DFT code (1 atoms): 5 s on 16 vCPUs (AMD EPYC).", "PBEsol single point, with a search for lower electronic states, in the DFT code, 10 runs (151 to 153 atoms): 22 to 39 s each on one H100.", "RPBE stresses of the perfect crystal, for its lattice, in the DFT code (1 atoms): 5 s on 16 vCPUs (AMD EPYC).", "RPBE single point, with a search for lower electronic states, in the DFT code, 10 runs (151 to 153 atoms): 23 to 35 s each on one H100.", "r²SCAN single point, with a search for lower electronic states, in the DFT code, 2 runs (108 to 152 atoms): 49 to 52 s each on one H200.", "PBEsol single point, with a search for lower electronic states, in the DFT code (152 atoms): 20 s on one H200.", "RPBE single point, with a search for lower electronic states, in the DFT code (152 atoms): 25 s on one H200.", "r²SCAN relaxations of forms, paths and saddles in the DFT code, 5 runs (107 to 108 atoms): 547 to 1,290 s each on 8 vCPUs (AMD EPYC, Intel Xeon).", "PBEsol single point, with a search for lower electronic states, in the DFT code, 4 runs (107 to 108 atoms): 218 to 310 s each on 8 vCPUs (AMD EPYC, AMD EPYC 9755, Intel Xeon, Intel Xeon 6975P-C).", "RPBE single point, with a search for lower electronic states, in the DFT code, 4 runs (107 to 108 atoms): 169 to 258 s each on 8 vCPUs (AMD EPYC, AMD EPYC 9755).", "r²SCAN single point, with a search for lower electronic states, in the DFT code, 4 runs (107 atoms): 375 to 404 s each on 16 vCPUs (AMD EPYC)."]}